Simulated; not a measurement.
{"material": "ScCu2Si2", "structure_type": "ThCr2Si2 type", "space_group": "I4/mmm (139)", "method": "Plane-wave PAW DFT, on a perfect, fully ordered crystal. r²SCAN, PBEsol and RPBE each relaxed it at 0 K within its space group, and searched its primitive cell for a lower electronic or magnetic state. Each keeps its own lattice. The main method is r²SCAN, whose lattice and moments any further method takes, with no such search. Spin–orbit coupling is left out unless it's named. The values are thermal means at 295 K over the interpolated bands' Fermi surface, of both spins. ρλ is the resistivity times the mean free path if every state has the same path, and at equal specularity and reflection a lower one usually means that walls and grain boundaries cost less. Its mean is that of the mean conductivity. The ballistic conductance is per area of the named plane. Sheets are counted in the double-zone scheme where the space group sticks bands together. These values have no lab check of their own.", "conventional_cell_by_method": {"r²SCAN": {"a_A": 3.8024, "c_A": 10.0161}, "PBEsol": {"a_A": 3.7751, "c_A": 9.998}, "RPBE": {"a_A": 3.8601, "c_A": 10.1801}}, "primitive_cell_in_r²SCAN": {"vectors_A": [[-1.9012, 1.9012, 5.008], [1.9012, -1.9012, 5.008], [1.9012, 1.9012, -5.008]], "fractional_sites": [["Sc", 0.0, 0.0, 0.0], ["Si", 0.6136, 0.6136, 0.0], ["Si", 0.3864, 0.3864, 0.0], ["Cu", 0.75, 0.25, 0.5], ["Cu", 0.25, 0.75, 0.5]]}, "by_method": {"r²SCAN": {"rho_lambda_1e-16_ohm_m2": {"along a": 18.4, "along c": 18.5, "mean": 18.4}, "ballistic_conductance_1e15_S_m2": {"(001)": 0.387, "(100)": 0.415, "(110)": 0.4, "(101)": 0.415, "(111)": 0.399, "mean over all planes": 0.407}, "area_of_both_spins_per_A2": 16.6, "mean_speed_1e5_m_s": 7.74, "states_per_eV_and_atom": 0.202}, "PBEsol": {"rho_lambda_1e-16_ohm_m2": {"along a": 18.0, "along c": 17.4, "mean": 17.8}, "ballistic_conductance_1e15_S_m2": {"(001)": 0.409, "(100)": 0.425, "(110)": 0.41, "(101)": 0.428, "(111)": 0.409, "mean over all planes": 0.422}, "area_of_both_spins_per_A2": 17.2, "mean_speed_1e5_m_s": 7.3, "states_per_eV_and_atom": 0.221}, "RPBE": {"rho_lambda_1e-16_ohm_m2": {"along a": 18.8, "along c": 19.1, "mean": 18.9}, "ballistic_conductance_1e15_S_m2": {"(001)": 0.375, "(100)": 0.404, "(110)": 0.393, "(101)": 0.405, "(111)": 0.391, "mean over all planes": 0.397}, "area_of_both_spins_per_A2": 16.2, "mean_speed_1e5_m_s": 7.13, "states_per_eV_and_atom": 0.226}, "r²SCAN with spin–orbit coupling": {"rho_lambda_1e-16_ohm_m2": {"along a": 18.4, "along c": 18.5, "mean": 18.4}, "ballistic_conductance_1e15_S_m2": {"(001)": 0.387, "(100)": 0.415, "(110)": 0.4, "(101)": 0.415, "(111)": 0.399, "mean over all planes": 0.407}, "area_of_both_spins_per_A2": 16.6, "mean_speed_1e5_m_s": 7.73, "states_per_eV_and_atom": 0.202}, "LAK": {"rho_lambda_1e-16_ohm_m2": {"along a": 18.4, "along c": 18.6, "mean": 18.5}, "ballistic_conductance_1e15_S_m2": {"(001)": 0.388, "(100)": 0.414, "(110)": 0.4, "(101)": 0.414, "(111)": 0.399, "mean over all planes": 0.406}, "area_of_both_spins_per_A2": 16.6, "mean_speed_1e5_m_s": 7.87, "states_per_eV_and_atom": 0.197}, "TASK": {"rho_lambda_1e-16_ohm_m2": {"along a": 18.5, "along c": 18.2, "mean": 18.4}, "ballistic_conductance_1e15_S_m2": {"(001)": 0.391, "(100)": 0.413, "(110)": 0.398, "(101)": 0.415, "(111)": 0.397, "mean over all planes": 0.408}, "area_of_both_spins_per_A2": 16.6, "mean_speed_1e5_m_s": 8.33, "states_per_eV_and_atom": 0.187}, "HSE06": {"rho_lambda_1e-16_ohm_m2": {"along a": 18.3, "along c": 18.8, "mean": 18.4}, "ballistic_conductance_1e15_S_m2": {"(001)": 0.385, "(100)": 0.416, "(110)": 0.403, "(101)": 0.414, "(111)": 0.401, "mean over all planes": 0.407}, "area_of_both_spins_per_A2": 16.6, "mean_speed_1e5_m_s": 9.26, "states_per_eV_and_atom": 0.168}}, "mean_rho_lambda": {"range_across_methods_as_percent_of_their_mean": 6.0, "over_copper's_in_the_same_functional": {"r²SCAN": 2.8, "PBEsol": 2.73, "RPBE": 2.73, "r²SCAN with spin–orbit coupling": 2.8, "LAK": 2.8, "TASK": 2.8, "HSE06": 2.8}}, "sheets_in_r²SCAN_at_0_K_with_at_least_1_percent_of_the_area": [{"copies": 1, "form": "open", "percent_of_the_area": 81.0, "mean_speed_1e5_m_s": 8.14}, {"copies": 1, "form": "closed, around holes", "percent_of_the_area": 19.0, "mean_speed_1e5_m_s": 6.01}], "percent_of_the_projected_states_within_0.1_eV_of_the_Fermi_level_in_r²SCAN": {"Sc s": 1, "Sc p": 1, "Sc d": 44, "Si s": 1, "Si p": 31, "Si d": 1, "Cu s": 1, "Cu p": 6, "Cu d": 14}, "run_times": ["r²SCAN relaxation of the crystal, with a search for lower electronic states, in the DFT code (5 atoms): 158 s on 32 vCPUs (AMD EPYC).", "PBEsol relaxation of the crystal, with a search for lower electronic states, in the DFT code (5 atoms): 116 s on 32 vCPUs (AMD EPYC).", "RPBE relaxation of the crystal, with a search for lower electronic states, in the DFT code (5 atoms): 167 s on 32 vCPUs (AMD EPYC).", "r²SCAN Fermi surface, in the DFT code (5 atoms): 21 s on 16 vCPUs (AMD EPYC).", "PBEsol Fermi surface, in the DFT code (5 atoms): 15 s on 16 vCPUs (AMD EPYC).", "RPBE Fermi surface, in the DFT code (5 atoms): 12 s on 16 vCPUs (AMD EPYC).", "r²SCAN with spin–orbit coupling Fermi surface, in the DFT code (5 atoms): 49 s on 16 vCPUs (AMD EPYC).", "LAK Fermi surface, in the DFT code (5 atoms): 18 s on 16 vCPUs (AMD EPYC).", "TASK Fermi surface, in the DFT code (5 atoms): 20 s on 16 vCPUs (AMD EPYC).", "HSE06 Fermi surface, in the DFT code (5 atoms): 29 s on 16 vCPUs (AMD EPYC)."]}